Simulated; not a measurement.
{"series": "Adsorption of Si2Cl6 on hydroxylated (0001) faces of semiconductors", "what_changes": "the compound", "about": "These values are gathered from the members' own records, and the series may have further members that aren't given here. A pair of members is compared in the methods that have both. The methods disagree on it if two put it in opposite orders, each by more than any stated margin, and it's otherwise too close to tell if one is within that margin. Signs are counted likewise. A percentage is null where the mean size is within the margin. Agreement between methods doesn't show that they're right.", "quantities": [{"quantity": "adsorption energy, in eV", "methods_and_checks": ["Plane-wave PAW DFT, with one adsorbate in a periodic slab's cell. A learned potential proposed the poses, r²SCAN+rVV10 relaxed the best, and the other functionals took its lowest structure, which they relaxed again on metals and left as it was elsewhere, so another form may be lower in them. Each value is for the lowest structure found in which the adsorbate stays whole, counted from the clean slab and the free adsorbate, and is negative for binding. A member that reacted in every start, or in effect in its lowest structure, is missing. Reactions weren't searched for and no barrier was calculated, so a member with no remark on a lower product may be only metastable too. Members can also differ in their cell, as each one's coverage shows, and unlike surfaces in their slab's thickness and in how fully they're ended."], "members": [{"member": "4H-SiC(0001), with one OH on each top Si atom", "note": "1.0 per nm²; no bond to the surface; its class is unchecked against measurements", "r²SCAN+rVV10": -0.5, "rev-vdW-DF2": -0.42, "RPBE-D3": -0.45, "HSE06-D3": -0.59, "ωB97M-V": -0.57}, {"member": "GaN(0001), with OH on three in four of the top Ga atoms and H₂O on the rest", "note": "1.0 per nm²; Si bonded to the surface's O at 1.60 Å, hydrogen-bonded, with 1 Si–Cl bond much stretched, with 3 O–H bonds of the slab opened; counted from a metastable form of the clean slab; the search also met a lower product of a reaction, at -2.22 eV in r²SCAN+rVV10; its class is unchecked against measurements; its own record has a doubt", "r²SCAN+rVV10": -0.98, "rev-vdW-DF2": -0.73, "RPBE-D3": -0.35, "HSE06-D3": -1.15, "ωB97M-V": -0.9}, {"member": "hydroxylated wurtzite ZnO(0001), with 5.6 bridging OH per nm²", "note": "0.9 per nm²; Si bonded to the surface's O at 1.68 Å, hydrogen-bonded, with 3 Zn–O bonds of the slab opened; the search also met a lower product of a reaction, at -3.77 eV in r²SCAN+rVV10; its class is unchecked against measurements", "r²SCAN+rVV10": -2.2, "rev-vdW-DF2": -1.9, "RPBE-D3": -1.92, "HSE06-D3": -2.42, "ωB97M-V": -2.21}], "agreement": {"margin": 0.05, "all methods": {"on_each_member's_sign": {"agree": 3, "disagree": 0}, "on_each_pair's_order": {"agree": 2, "disagree": 1}}, "rev-vdW-DF2 against r²SCAN+rVV10": {"on_each_member's_sign": {"agree": 3, "disagree": 0}, "on_each_pair's_order": {"agree": 3, "disagree": 0}, "mean_difference": 0.21, "mean_absolute_difference_as_percent_of_the_mean_size": 17.1, "mean_absolute_difference_in_changes_between_members_as_percent_of_their_mean_size": 12.9}, "RPBE-D3 against r²SCAN+rVV10": {"on_each_member's_sign": {"agree": 3, "disagree": 0}, "on_each_pair's_order": {"agree": 2, "disagree": 1}, "mean_difference": 0.32, "mean_absolute_difference_as_percent_of_the_mean_size": 26.1, "mean_absolute_difference_in_changes_between_members_as_percent_of_their_mean_size": 34.1}, "HSE06-D3 against r²SCAN+rVV10": {"on_each_member's_sign": {"agree": 3, "disagree": 0}, "on_each_pair's_order": {"agree": 3, "disagree": 0}, "mean_difference": -0.16, "mean_absolute_difference_as_percent_of_the_mean_size": 13.0, "mean_absolute_difference_in_changes_between_members_as_percent_of_their_mean_size": 7.6}, "ωB97M-V against r²SCAN+rVV10": {"on_each_member's_sign": {"agree": 3, "disagree": 0}, "on_each_pair's_order": {"agree": 3, "disagree": 0}, "mean_difference": 0.0, "mean_absolute_difference_as_percent_of_the_mean_size": 4.3, "mean_absolute_difference_in_changes_between_members_as_percent_of_their_mean_size": 8.8}}}]}